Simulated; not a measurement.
{"subject": "Diffusion of the Si vacancy along the Σ5 (210)[001] symmetric tilt boundary of NiSi2 (fluorite)", "series": ["Vacancies, alone or with a guest, diffusing along the Σ5 (210)[001] symmetric tilt boundary of NiSi2 (fluorite), in which the moving element changes", "Diffusion of the Si vacancy along grain boundaries of NiSi2 (fluorite), in which the boundary changes"], "method": "Plane-wave PAW r²SCAN, at a cutoff of 480 eV, with no spin–orbit coupling, zero-point energy, tunnelling or entropy. The periodic cell has 252 sites and one defect, 10.8 Å from its images. Its size is fixed, as are the atoms at its second boundary, 12.9 Å away. The perfect crystal's cell has 96 sites, and meshes that are about as dense. A learned potential proposed the defect's forms and the hops between them, some of several atoms at once, within about 4.5 Å of the boundary. An optimiser of ours then relaxed on r²SCAN's forces the forms that might be lowest, and the forms and saddles of the lowest routes, aiming at 0.03 eV/Å, on 3 k-points and with a Gaussian smearing of 0.25 eV. Those runs had no spin. Each relaxed hop was traced from end to end, in steps that move no atom by more than about 1 Å, so a short one may have no points but its ends and its top. No frequencies were calculated. Each energy is a single point on 19 k-points, with a search for lower electronic states, extrapolated from a smearing of 0.15 eV. There the program solves a few k-points and interpolates to the rest, and the search's trials take a coarser mesh. The other methods are such single points on r²SCAN's deciding structures, on 19 k-points, scaled to their own volume of NiSi2: PBEsol (360 eV, lengths × 1.0007) and RPBE (360 eV, lengths × 1.0174). Lengths, charges and moments are r²SCAN's. A route is a chain of hops that carries the defect on without end, at least partly along the named direction, and its migration barrier is its highest point over that defect's lowest form. Either element could hop into the vacancy, making antisites near it (up to three in the search's starts), so the defect is any such group that lacks one Si atom, and it travels whole. Routes that need a second vacancy are left out. The clean boundary has the crystal's composition, and a strongly bound defect may mean that a real one doesn't. Each migration barrier counts from the lowest state in its own cell, so where the boundary binds the mover it can have a higher one than the crystal and still carry more.", "known_errors": "In random cases without a gap, a second search, twice as hard and on another potential, changed the easiest direction's value by 0.03 eV on average (2% of the mean value), and by over 0.1 eV in 4 of 32, and the other direction's by 0.02 eV on average (1% of the mean value), and by over 0.1 eV in 3 of 32. In tests, mostly of metals' grain boundaries, a new search in a cell of about twice the area changed the easiest direction's value by 0.15 eV on average (8% of the mean value), and by over 0.1 eV in 7 of 12, and the other direction's by 0.13 eV on average (6% of the mean value), and by over 0.1 eV in 3 of 11. One ordered boundary or interface at 0 K isn't a real one, which is more disordered and has many routes. ", "lab_check": "Too few measurements could be compared to pass or fail our migration barriers in conducting compounds. The mean error of r²SCAN was 1.56 eV for 3 loosely measured activation energies of guests in films of TiN (205% of their size, with all of ours too high). Such measurements disagree widely, and a film may have open gaps between its grains.", "clean_boundary": {"method": "r²SCAN", "crystal": "fluorite", "sigma": 5, "disorientation_deg": 36.87, "energy_J_m2": 0.953, "excess_volume_A": 0.22, "roomiest_hole_radius_A": 2.45, "roomiest_hole_radius_in_the_bulk_A": 2.33, "repeat_in_coincidence_cells": 2, "found_by": "A search of 6,243 trials on interatomic potentials, ranked by the learned PET-MAD, varied the grains' slide, the boundary's number of atoms and its repeat, at the crystal's composition. r²SCAN relaxed the lowest candidates, and this is the lowest of those that ended soundly, or the simplest that ties with it. Another form lies within 3% of its energy.", "parted_faces": "That work of separation is to the faces that its cut leaves. "}, "in_the_perfect_crystal": [{"defect": "the Si vacancy", "searched": {"PET-MAD": {"starts": 70, "forms": 37, "paths": 24}, "r²SCAN": {"forms": 8, "paths": 1, "further_tops_looked_at": 1}}, "forms": [{"form": "A", "emptiest_Si_site_before_it_was_emptied": {"neighbours_A": {"Ni": [2.33, 2.33, 2.33, 2.33], "Si": [2.69, 2.69, 2.69, 2.69, 2.69, 2.69]}, "next_atom_beyond_those_A": 3.81, "Voronoi_volume_A3": 14.0}, "nearest_atom_to_that_site_now_A": 2.43, "over_the_lowest_form_eV": {"r²SCAN": 0.0}}, {"form": "B", "antisites": ["Ni on Si, 2.3 Å from the empty site"], "element_of_the_empty_site": "Ni", "emptiest_Ni_site_before_it_was_emptied": {"neighbours_A": {"Si": [2.33, 2.33, 2.33, 2.33, 2.33, 2.33, 2.33, 2.33]}, "next_atom_beyond_those_A": 3.81, "Voronoi_volume_A3": 11.0}, "nearest_atom_to_that_site_now_A": 2.1, "over_the_lowest_form_eV": {"r²SCAN": 0.95}}, {"form": "C", "antisites": ["Ni on Si, 4.7 Å from the empty site", "Si on Ni, 2.3 Å from the empty site"], "element_of_the_empty_site": "Si", "emptiest_Si_site_before_it_was_emptied": {"neighbours_A": {"Ni": [2.33, 2.33, 2.33, 2.33], "Si": [2.69, 2.69, 2.69, 2.69, 2.69, 2.69]}, "next_atom_beyond_those_A": 3.81, "Voronoi_volume_A3": 14.0}, "nearest_atom_to_that_site_now_A": 2.1, "over_the_lowest_form_eV": {"r²SCAN": 1.11}}, {"form": "D", "antisites": ["Ni on Si, 3.8 Å from the empty site", "Si on Ni, 2.3 Å from the empty site"], "element_of_the_empty_site": "Si", "emptiest_Si_site_before_it_was_emptied": {"neighbours_A": {"Ni": [2.33, 2.33, 2.33, 2.33], "Si": [2.69, 2.69, 2.69, 2.69, 2.69, 2.69]}, "next_atom_beyond_those_A": 3.81, "Voronoi_volume_A3": 14.0}, "nearest_atom_to_that_site_now_A": 2.18, "over_the_lowest_form_eV": {"r²SCAN": 1.43}}, {"form": "E", "antisites": ["Ni on Si, 4.5 Å from the empty site"], "element_of_the_empty_site": "Ni", "emptiest_Ni_site_before_it_was_emptied": {"neighbours_A": {"Si": [2.33, 2.33, 2.33, 2.33, 2.33, 2.33, 2.33, 2.33]}, "next_atom_beyond_those_A": 3.81, "Voronoi_volume_A3": 11.0}, "nearest_atom_to_that_site_now_A": 2.18, "over_the_lowest_form_eV": {"r²SCAN": 1.55}}, {"form": "F", "antisites": ["Ni on Si, 2.7 Å from the empty site", "Si on Ni, 2.3 Å from the empty site"], "element_of_the_empty_site": "Si", "emptiest_Si_site_before_it_was_emptied": {"neighbours_A": {"Ni": [2.33, 2.33, 2.33, 2.33], "Si": [2.69, 2.69, 2.69, 2.69, 2.69, 2.69]}, "next_atom_beyond_those_A": 3.81, "Voronoi_volume_A3": 14.0}, "nearest_atom_to_that_site_now_A": 1.91, "over_the_lowest_form_eV": {"r²SCAN": 1.82}}, {"form": "G", "antisites": ["Ni on Si, 4.7 Å from the empty site", "Si on Ni, 2.3 Å from the empty site"], "element_of_the_empty_site": "Si", "emptiest_Si_site_before_it_was_emptied": {"neighbours_A": {"Ni": [2.33, 2.33, 2.33, 2.33], "Si": [2.69, 2.69, 2.69, 2.69, 2.69, 2.69]}, "next_atom_beyond_those_A": 3.81, "Voronoi_volume_A3": 14.0}, "nearest_atom_to_that_site_now_A": 2.2, "over_the_lowest_form_eV": {"r²SCAN": 1.86}}, {"form": "H", "antisites": ["Ni on Si, 4.7 Å from the empty site", "Si on Ni, 4.5 Å from the empty site"], "element_of_the_empty_site": "Si", "emptiest_Si_site_before_it_was_emptied": {"neighbours_A": {"Ni": [2.33, 2.33, 2.33, 2.33], "Si": [2.69, 2.69, 2.69, 2.69, 2.69, 2.69]}, "next_atom_beyond_those_A": 3.81, "Voronoi_volume_A3": 14.0}, "nearest_atom_to_that_site_now_A": 2.42, "over_the_lowest_form_eV": {"r²SCAN": 1.96}}], "main_hops": [{"hop": 1, "between_forms": ["A", "A"], "atoms_that_move_A": [["Si", 2.5]], "Si_at_the_top": {"neighbours_A": {"Ni": [2.12, 2.12]}, "next_atom_beyond_those_A": 2.82, "Voronoi_volume_A3": 17.5, "Bader_charge_e": 0.7}, "top_over_its_two_ends_eV": {"r²SCAN": [1.38, 1.38]}, "top_over_the_lowest_form_eV": {"r²SCAN": 1.38}}], "lowest_route_in_any_direction": {"hops_in_a_repeat": 2, "repeat_A": 3.8, "highest_hop": 1, "migration_barrier_eV": {"r²SCAN": 1.38, "PBEsol": 1.25, "RPBE": 1.2}}}], "at_the_boundary": [{"defect": "the Si vacancy", "searched": {"PET-MAD": {"starts": 812, "forms": 323, "paths": 777}, "r²SCAN": {"forms": 17, "paths": 9, "further_tops_looked_at": 11}}, "forms": [{"form": "A", "emptiest_Si_site_before_it_was_emptied": {"height_A": 0.16, "neighbours_A": {"Ni": [2.28, 2.33, 2.39], "Si": [2.48, 2.56, 2.58, 2.59, 2.63, 2.89]}, "next_atom_beyond_those_A": 3.53, "Voronoi_volume_A3": 14.2}, "nearest_atom_to_that_site_now_A": 2.35, "over_the_lowest_form_eV": {"r²SCAN": 0.0}}, {"form": "B", "emptiest_Si_site_before_it_was_emptied": {"height_A": 1.02, "neighbours_A": {"Ni": [2.29, 2.31, 2.47], "Si": [2.35, 2.47, 2.63, 2.66]}, "next_atom_beyond_those_A": 3.04, "Voronoi_volume_A3": 15.1}, "nearest_atom_to_that_site_now_A": 2.19, "over_the_lowest_form_eV": {"r²SCAN": 0.06}}, {"form": "C", "emptiest_Si_site_before_it_was_emptied": {"height_A": 0.16, "neighbours_A": {"Ni": [2.28, 2.33, 2.39], "Si": [2.48, 2.56, 2.58, 2.59, 2.63, 2.89]}, "next_atom_beyond_those_A": 3.53, "Voronoi_volume_A3": 14.2}, "nearest_atom_to_that_site_now_A": 1.74, "host_atoms_well_off_their_sites": 1, "over_the_lowest_form_eV": {"r²SCAN": 0.11}}, {"form": "D", "emptiest_Si_site_before_it_was_emptied": {"height_A": 2.3, "neighbours_A": {"Ni": [2.32, 2.34, 2.35, 2.64], "Si": [2.52, 2.61, 2.63, 2.77, 2.78, 2.79]}, "next_atom_beyond_those_A": 3.66, "Voronoi_volume_A3": 14.3}, "nearest_atom_to_that_site_now_A": 2.35, "over_the_lowest_form_eV": {"r²SCAN": 0.19}}, {"form": "E", "emptiest_Si_site_before_it_was_emptied": {"height_A": 2.36, "neighbours_A": {"Ni": [2.32, 2.33, 2.35, 2.5], "Si": [2.53, 2.58, 2.65, 2.73, 2.77, 2.81]}, "next_atom_beyond_those_A": 3.65, "Voronoi_volume_A3": 14.1}, "nearest_atom_to_that_site_now_A": 2.32, "over_the_lowest_form_eV": {"r²SCAN": 0.19}}, {"form": "F", "emptiest_Si_site_before_it_was_emptied": {"height_A": 1.02, "neighbours_A": {"Ni": [2.29, 2.31, 2.47], "Si": [2.35, 2.47, 2.63, 2.66]}, "next_atom_beyond_those_A": 3.04, "Voronoi_volume_A3": 15.1}, "nearest_atom_to_that_site_now_A": 2.24, "host_atoms_well_off_their_sites": 2, "over_the_lowest_form_eV": {"r²SCAN": 0.25}}, {"form": "G", "antisites": ["Ni on Si, 3.7 Å from the empty site"], "element_of_the_empty_site": "Ni", "emptiest_Ni_site_before_it_was_emptied": {"height_A": 1.36, "neighbours_A": {"Si": [2.27, 2.36, 2.38, 2.4, 2.46, 2.55], "Ni": [2.43, 2.52, 2.59]}, "next_atom_beyond_those_A": 3.66, "Voronoi_volume_A3": 12.4}, "nearest_atom_to_that_site_now_A": 2.24, "over_the_lowest_form_eV": {"r²SCAN": 0.25}}, {"form": "H", "emptiest_Si_site_before_it_was_emptied": {"height_A": 1.95, "neighbours_A": {"Ni": [2.25, 2.34, 2.37, 2.67], "Si": [2.47, 2.52, 2.74, 2.75, 2.83, 2.83]}, "next_atom_beyond_those_A": 3.53, "Voronoi_volume_A3": 14.2}, "nearest_atom_to_that_site_now_A": 2.18, "over_the_lowest_form_eV": {"r²SCAN": 0.35}}, {"form": "I", "emptiest_Si_site_before_it_was_emptied": {"height_A": 1.93, "neighbours_A": {"Ni": [2.29, 2.32, 2.4, 2.76], "Si": [2.52, 2.59, 2.71, 2.79, 2.91]}, "next_atom_beyond_those_A": 3.21, "Voronoi_volume_A3": 15.3}, "nearest_atom_to_that_site_now_A": 2.32, "over_the_lowest_form_eV": {"r²SCAN": 0.4}}, {"form": "J", "emptiest_Si_site_before_it_was_emptied": {"height_A": 0.49, "neighbours_A": {"Ni": [2.24], "Si": [2.38, 2.39, 2.43, 2.49]}, "next_atom_beyond_those_A": 3.15, "Voronoi_volume_A3": 16.6}, "nearest_atom_to_that_site_now_A": 2.21, "over_the_lowest_form_eV": {"r²SCAN": 0.5}}, {"form": "K", "emptiest_Si_site_before_it_was_emptied": {"height_A": 1.26, "neighbours_A": {"Ni": [2.31, 2.37, 2.37], "Si": [2.38, 2.53, 2.6, 2.71, 2.81]}, "next_atom_beyond_those_A": 3.12, "Voronoi_volume_A3": 14.7}, "nearest_atom_to_that_site_now_A": 2.2, "over_the_lowest_form_eV": {"r²SCAN": 0.53}}, {"form": "L", "emptiest_Si_site_before_it_was_emptied": {"height_A": 1.93, "neighbours_A": {"Ni": [2.29, 2.32, 2.4, 2.76], "Si": [2.52, 2.59, 2.71, 2.79, 2.91]}, "next_atom_beyond_those_A": 3.21, "Voronoi_volume_A3": 15.3}, "nearest_atom_to_that_site_now_A": 2.15, "host_atoms_well_off_their_sites": 1, "over_the_lowest_form_eV": {"r²SCAN": 0.56}}, {"form": "M", "emptiest_Si_site_before_it_was_emptied": {"height_A": 1.02, "neighbours_A": {"Ni": [2.29, 2.31, 2.47], "Si": [2.35, 2.47, 2.63, 2.66]}, "next_atom_beyond_those_A": 3.04, "Voronoi_volume_A3": 15.1}, "nearest_atom_to_that_site_now_A": 1.81, "host_atoms_well_off_their_sites": 1, "over_the_lowest_form_eV": {"r²SCAN": 0.6}}], "main_hops": [{"hop": 1, "between_forms": ["K", "J"], "atoms_that_move_A": [["Si", 2.04]], "Si_at_the_top": {"height_A": 0.39, "neighbours_A": {"Si": [2.39, 2.46], "Ni": [2.39]}, "next_atom_beyond_those_A": 2.74, "Voronoi_volume_A3": 18.5, "Bader_charge_e": 0.21}, "top_over_its_two_ends_eV": {"r²SCAN": [0.29, 0.33]}, "top_over_the_lowest_form_eV": {"r²SCAN": 0.83}}, {"hop": 2, "between_forms": ["I", "L"], "atoms_that_move_A": [["Si", 1.61]], "Si_at_the_top": {"height_A": 0.83, "neighbours_A": {"Ni": [2.21, 2.56], "Si": [2.33, 2.4, 2.74, 2.82]}, "next_atom_beyond_those_A": 3.0, "Voronoi_volume_A3": 17.4, "Bader_charge_e": 0.27}, "top_over_its_two_ends_eV": {"r²SCAN": [0.45, 0.3]}, "top_over_the_lowest_form_eV": {"r²SCAN": 0.86}}, {"hop": 3, "between_forms": ["B", "M"], "atoms_that_move_A": [["Si", 1.59]], "Si_at_the_top": {"height_A": 0.47, "neighbours_A": {"Ni": [2.22, 2.35], "Si": [2.36, 2.42, 2.49]}, "next_atom_beyond_those_A": 2.87, "Voronoi_volume_A3": 16.0, "Bader_charge_e": 0.19}, "top_over_its_two_ends_eV": {"r²SCAN": [0.82, 0.27]}, "top_over_the_lowest_form_eV": {"r²SCAN": 0.88}}, {"hop": 4, "between_forms": ["I", "C"], "atoms_that_move_A": [["Si", 2.46], ["Si", 1.23]], "Si_at_the_top": {"height_A": 0.47, "neighbours_A": {"Ni": [2.19, 2.2], "Si": [2.42, 2.56, 2.78, 2.83]}, "next_atom_beyond_those_A": 3.17, "Voronoi_volume_A3": 17.1}, "top_over_its_two_ends_eV": {"r²SCAN": [0.52, 0.81]}, "top_over_the_lowest_form_eV": {"r²SCAN": 0.92}}], "lowest_route_along_[001]": {"hops_in_a_repeat": 9, "repeat_A": {"[001]": 2.7, "[1-20]": 6.02}, "highest_hop": 4, "migration_barrier_eV": {"r²SCAN": 0.92, "PBEsol": 0.93, "RPBE": 0.76}}, "lowest_route_along_[1-20]": {"hops_in_a_repeat": 9, "repeat_A": {"[001]": 2.7, "[1-20]": 6.02}, "highest_hop": 4, "migration_barrier_eV": {"r²SCAN": 0.92, "PBEsol": 0.93, "RPBE": 0.76}}}], "result": {"in the perfect crystal": {"migration_barrier_eV": {"r²SCAN": 1.38, "PBEsol": 1.25, "RPBE": 1.2}}, "along [001]": {"migration_barrier_eV": {"r²SCAN": 0.92, "PBEsol": 0.93, "RPBE": 0.76}}, "along [1-20]": {"migration_barrier_eV": {"r²SCAN": 0.92, "PBEsol": 0.93, "RPBE": 0.76}}, "segregation_energy_eV_negative_if_bound": {"r²SCAN": 0.03, "PBEsol": -0.04, "RPBE": -0.12}, "easiest_top_over_the_lowest_state_in_the_perfect_crystal_eV": {"r²SCAN": 0.95, "PBEsol": 0.9, "RPBE": 0.64}, "easiest_direction_less_the_perfect_crystal_eV": {"r²SCAN": -0.46, "PBEsol": -0.31, "RPBE": -0.44}, "agreement": "The methods agree on the sign. In r²SCAN, PBEsol and RPBE the migration barrier is lower along the boundary. They span 0.15 eV, or 33% of the largest.", "with_the_segregation_energy_counted": {"about": "That difference plus the segregation energy is the change in the activation energy of the flux that this defect carries, while it's dilute and in equilibrium with the perfect crystal. A strongly bound one soon fills its sites, and then gains less. Another defect may carry more.", "easiest_direction_less_the_perfect_crystal_eV": {"r²SCAN": -0.43, "PBEsol": -0.35, "RPBE": -0.56}, "agreement": "The methods agree on the sign. In r²SCAN, PBEsol and RPBE that flux has a lower activation energy along the boundary. They span 0.21 eV, or 38% of the largest."}, "log10_rates": {"about": "The common logarithm of (kT/h) exp(−E/kT), per second, with that migration barrier as E. The prefactor is assumed, and entropies and correlation are left out, so it may be off by a few powers of ten. It's for a defect that is already there.", "at_100_C": {"easiest direction": {"r²SCAN": 0.5, "PBEsol": 0.3, "RPBE": 2.6, "spread": 2.3}, "perfect crystal": {"r²SCAN": -5.7, "PBEsol": -4.0, "RPBE": -3.3, "spread": 2.4}}, "at_400_C": {"easiest direction": {"r²SCAN": 6.3, "PBEsol": 6.2, "RPBE": 7.5, "spread": 1.3}, "perfect crystal": {"r²SCAN": 2.8, "PBEsol": 3.8, "RPBE": 4.2, "spread": 1.4}}}}, "structures": {"of": "the Si vacancy, at the boundary, relaxed in r²SCAN", "cell_A": [[10.7722, 0.0, 0.0], [5.3861, 12.0437, 0.0], [0.0, 0.0, 25.7388]], "boundary_at_z_A": 12.87, "symbols": "Ni Ni Ni Ni Ni Ni Ni Ni Ni Ni Ni Ni Ni Ni Si Si Si Si Si Si Si Si Si Si Si Si Si Si Si Si Si Si Si Si Si Si Si Si Si Si Si Si Ni Ni Ni Ni Ni Ni Ni Ni Ni Ni Ni Ni Ni Ni Ni Ni Ni Ni Ni Ni Ni Ni Ni Ni Ni Ni Ni Ni Ni Ni Ni Ni Ni Ni Ni Ni Ni Ni Ni Ni Ni Ni Ni Ni Ni Ni Ni Ni Ni Ni Ni Ni Ni Ni Ni Ni Ni Ni Ni Ni Ni Ni Ni Ni Ni Ni Ni Ni Ni Ni Si Si Si Si Si Si Si Si Si Si Si Si Si Si Si Si Si Si Si Si Si Si Si Si Si Si Si Si Si Si Si Si Si Si Si Si Si Si Si Si Si Si Si Si Si Si Si Si Si Si Si Si Si Si Si Si Si Si Si Si Si Si Si Si Si Si Si Si Si Si Si Si Si Si Si Si Si Si Si Si Si Si Si Si Si Si Si Si Si Si Si Si Si Si Si Si Si Si Si Si Si Si Si Si Si Si Si Si Si Si Si Si Si Si Si Si Si Si Si Si Si Si Si Si Si Si Si Si Si Si Si Si Si Si Si Si Si Si Si", "lowest_form_A": [[2.7, 5.97, 0.09], [7.93, 6.08, 0.41], [4.0, 7.81, 1.36], [-0.06, 3.63, 1.92], [2.58, 9.78, 1.99], [2.78, 9.78, 24.13], [-0.1, 3.77, 24.14], [10.78, 11.99, 0.09], [16.01, 12.1, 0.41], [12.08, 13.83, 1.36], [8.02, 9.65, 1.92], [10.65, 15.8, 1.99], [10.86, 15.8, 24.13], [7.97, 9.79, 24.14], [1.38, 4.05, 0.1], [4.01, 4.06, 0.12], [-1.51, 4.12, 0.16], [4.1, 9.95, 0.28], [1.2, 1.73, 1.26], [6.46, 7.84, 1.29], [1.62, 7.74, 1.3], [3.99, 5.5, 23.76], [6.82, 5.53, 23.78], [1.36, 5.6, 23.8], [-1.44, 5.64, 23.81], [6.92, 7.82, 24.72], [3.88, 7.79, 24.83], [2.76, 2.06, 25.24], [9.46, 10.07, 0.1], [12.09, 10.08, 0.12], [6.57, 10.14, 0.16], [12.18, 15.97, 0.28], [9.27, 7.75, 1.26], [14.54, 13.86, 1.29], [9.7, 13.76, 1.3], [12.07, 11.52, 23.76], [14.9, 11.56, 23.78], [9.44, 11.62, 23.8], [6.64, 11.66, 23.81], [15.0, 13.84, 24.72], [11.96, 13.81, 24.83], [10.84, 8.08, 25.24], [0.01, 7.23, 3.01], [5.46, 7.24, 3.22], [2.66, 4.87, 4.15], [5.41, 10.86, 4.2], [2.68, 8.4, 5.48], [0.06, 2.38, 5.51], [0.02, 5.99, 6.63], [5.4, 5.96, 6.68], [5.41, 9.59, 7.76], [2.7, 3.6, 7.77], [0.02, 1.09, 9.06], [2.71, 7.13, 9.06], [0.01, 4.76, 10.24], [5.42, 4.72, 10.27], [2.59, 2.24, 11.26], [5.42, 8.29, 11.24], [2.68, 6.05, 12.95], [-2.48, 6.0, 13.21], [1.38, 4.22, 14.23], [5.35, 8.46, 14.82], [2.8, 2.24, 14.86], [5.38, 4.82, 15.87], [-0.08, 4.8, 16.08], [2.72, 7.17, 17.04], [-0.02, 1.18, 17.05], [2.7, 3.64, 18.35], [5.32, 9.67, 18.37], [5.37, 6.05, 19.5], [-0.01, 6.08, 19.55], [-0.03, 2.45, 20.62], [2.68, 8.44, 20.64], [5.38, 10.95, 21.9], [2.68, 4.9, 21.95], [5.38, 7.29, 23.11], [-0.04, 7.33, 23.13], [8.09, 13.25, 3.02], [13.54, 13.26, 3.22], [10.74, 10.89, 4.15], [13.49, 16.88, 4.2], [10.76, 14.42, 5.49], [8.14, 8.4, 5.5], [8.1, 12.01, 6.65], [13.47, 11.99, 6.68], [13.49, 15.61, 7.77], [10.79, 9.62, 7.77], [8.11, 7.12, 9.04], [10.78, 13.16, 9.09], [8.09, 10.76, 10.25], [13.49, 10.75, 10.26], [10.74, 8.28, 11.24], [13.56, 14.3, 11.27], [10.74, 12.08, 12.97], [5.5, 12.03, 13.22], [9.4, 10.16, 14.19], [13.49, 14.46, 14.78], [10.94, 8.27, 14.88], [13.43, 10.87, 15.88], [8.0, 10.81, 16.07], [10.78, 13.2, 17.0], [8.06, 7.2, 17.05], [10.78, 9.66, 18.35], [13.4, 15.68, 18.36], [13.44, 12.08, 19.5], [8.08, 12.1, 19.53], [8.05, 8.47, 20.62], [10.75, 14.46, 20.63], [13.46, 16.97, 21.9], [10.75, 10.93, 21.95], [13.46, 13.31, 23.11], [8.04, 13.35, 23.13], [3.98, 5.64, 2.29], [1.37, 5.44, 2.31], [-1.4, 5.47, 2.36], [6.72, 5.47, 2.43], [4.02, 9.02, 3.6], [1.34, 3.01, 3.65], [4.01, 3.03, 3.7], [-1.32, 3.02, 3.74], [1.33, 6.63, 4.83], [-1.31, 6.61, 4.84], [4.04, 6.6, 4.88], [6.77, 6.6, 4.91], [4.03, 4.22, 6.0], [4.05, 10.21, 6.0], [1.38, 4.22, 6.0], [-1.32, 4.2, 6.02], [6.76, 7.76, 7.26], [1.38, 1.75, 7.28], [4.05, 7.77, 7.28], [1.36, 7.79, 7.28], [-1.32, 5.36, 8.43], [1.35, 5.38, 8.44], [6.74, 5.34, 8.51], [4.08, 5.34, 8.5], [6.75, 8.91, 9.58], [1.34, 2.96, 9.56], [4.06, 8.97, 9.63], [1.37, 8.99, 9.62], [1.42, 6.53, 10.88], [-1.45, 6.54, 10.96], [4.04, 6.45, 10.94], [6.8, 6.49, 11.03], [-1.54, 4.23, 11.84], [1.48, 4.23, 11.96], [2.62, 9.96, 12.37], [4.05, 7.98, 12.98], [1.39, 7.96, 13.0], [1.28, 2.08, 13.15], [4.17, 10.33, 14.13], [-1.1, 4.22, 14.15], [3.76, 4.3, 14.18], [1.43, 6.38, 15.17], [4.03, 6.61, 15.19], [6.8, 6.68, 15.09], [-1.34, 6.58, 15.28], [1.36, 3.02, 16.46], [4.01, 9.05, 16.54], [1.39, 9.03, 16.58], [6.69, 9.01, 16.58], [4.06, 5.42, 17.69], [6.69, 5.45, 17.66], [1.34, 5.44, 17.75], [-1.39, 5.45, 17.77], [1.35, 7.82, 18.86], [1.33, 1.83, 18.85], [4.01, 7.82, 18.87], [6.71, 7.84, 18.86], [-1.37, 4.28, 20.11], [4.01, 10.29, 20.14], [1.34, 4.27, 20.14], [4.02, 4.26, 20.15], [6.71, 6.68, 21.29], [4.04, 6.66, 21.3], [-1.35, 6.72, 21.34], [1.31, 6.7, 21.36], [-1.38, 3.1, 22.41], [4.05, 9.08, 22.42], [1.3, 3.09, 22.5], [4.04, 3.05, 22.5], [12.06, 11.66, 2.29], [9.45, 11.47, 2.31], [6.68, 11.49, 2.36], [14.8, 11.5, 2.42], [12.1, 15.04, 3.6], [9.42, 9.03, 3.65], [12.09, 9.05, 3.69], [6.76, 9.04, 3.74], [9.41, 12.65, 4.84], [6.77, 12.63, 4.84], [12.11, 12.62, 4.88], [14.85, 12.62, 4.91], [12.11, 10.24, 5.99], [12.13, 16.23, 6.0], [9.45, 10.24, 6.0], [6.76, 10.22, 6.01], [14.83, 13.78, 7.26], [9.46, 7.78, 7.27], [12.12, 13.8, 7.28], [9.44, 13.81, 7.3], [6.76, 11.37, 8.44], [9.43, 11.39, 8.45], [14.81, 11.35, 8.47], [12.15, 11.38, 8.5], [14.84, 14.97, 9.55], [9.44, 8.98, 9.57], [12.15, 14.99, 9.64], [9.42, 15.02, 9.65], [9.46, 12.55, 10.9], [6.64, 12.48, 10.96], [12.1, 12.47, 10.94], [14.89, 12.43, 10.96], [6.55, 10.16, 11.88], [9.57, 10.22, 11.95], [10.69, 16.02, 12.38], [12.07, 14.02, 12.97], [9.45, 14.01, 12.99], [14.95, 13.98, 13.04], [9.47, 8.03, 13.16], [12.28, 16.41, 14.1], [6.91, 10.13, 14.17], [11.83, 10.32, 14.16], [9.47, 12.39, 15.13], [12.08, 12.63, 15.16], [14.85, 12.61, 15.22], [6.72, 12.55, 15.25], [9.44, 9.04, 16.45], [12.11, 15.07, 16.5], [9.45, 15.04, 16.55], [14.78, 15.05, 16.59], [12.12, 11.45, 17.7], [14.77, 11.46, 17.7], [9.42, 11.46, 17.73], [6.7, 11.46, 17.76], [9.43, 13.85, 18.84], [9.41, 7.86, 18.85], [12.08, 13.84, 18.86], [14.78, 13.86, 18.86], [6.71, 10.31, 20.11], [12.09, 16.31, 20.13], [9.42, 10.29, 20.14], [12.1, 10.28, 20.16], [14.78, 12.71, 21.29], [12.11, 12.69, 21.31], [6.73, 12.74, 21.33], [9.39, 12.72, 21.36], [6.7, 9.12, 22.41], [12.12, 15.1, 22.42], [9.38, 9.11, 22.5], [12.12, 9.07, 22.51]], "top_of_the_easiest_route_A": [[2.7, 5.97, 0.09], [7.93, 6.08, 0.41], [4.0, 7.81, 1.36], [-0.06, 3.63, 1.92], [2.58, 9.78, 1.99], [2.78, 9.78, 24.13], [-0.1, 3.77, 24.14], [10.78, 11.99, 0.09], [16.01, 12.1, 0.41], [12.08, 13.83, 1.36], [8.02, 9.65, 1.92], [10.65, 15.8, 1.99], [10.86, 15.8, 24.13], [7.97, 9.79, 24.14], [1.38, 4.05, 0.1], [4.01, 4.06, 0.12], [-1.51, 4.12, 0.16], [4.1, 9.95, 0.28], [1.2, 1.73, 1.26], [6.46, 7.84, 1.29], [1.62, 7.74, 1.3], [3.99, 5.5, 23.76], [6.82, 5.53, 23.78], [1.36, 5.6, 23.8], [-1.44, 5.64, 23.81], [6.92, 7.82, 24.72], [3.88, 7.79, 24.83], [2.76, 2.06, 25.24], [9.46, 10.07, 0.1], [12.09, 10.08, 0.12], [6.57, 10.14, 0.16], [12.18, 15.97, 0.28], [9.27, 7.75, 1.26], [14.54, 13.86, 1.29], [9.7, 13.76, 1.3], [12.07, 11.52, 23.76], [14.9, 11.56, 23.78], [9.44, 11.62, 23.8], [6.64, 11.66, 23.81], [15.0, 13.84, 24.72], [11.96, 13.81, 24.83], [10.84, 8.08, 25.24], [0.01, 7.23, 3.02], [5.46, 7.24, 3.22], [2.65, 4.87, 4.14], [5.41, 10.86, 4.2], [2.69, 8.4, 5.48], [0.06, 2.37, 5.48], [0.02, 5.99, 6.64], [5.39, 5.96, 6.65], [5.41, 9.61, 7.75], [2.68, 3.59, 7.74], [0.04, 1.1, 9.04], [2.73, 7.13, 9.06], [0.02, 4.76, 10.24], [5.32, 4.65, 10.2], [2.57, 2.24, 11.25], [5.46, 8.14, 11.25], [2.68, 6.02, 12.99], [-2.38, 5.82, 13.47], [1.39, 4.2, 14.24], [5.35, 8.44, 14.76], [2.87, 2.28, 14.88], [5.37, 4.87, 15.88], [-0.03, 4.78, 16.14], [2.7, 7.17, 17.02], [-0.01, 1.19, 17.08], [2.72, 3.64, 18.38], [5.33, 9.66, 18.34], [5.36, 6.06, 19.51], [-0.01, 6.08, 19.54], [-0.03, 2.46, 20.63], [2.68, 8.45, 20.63], [5.38, 10.95, 21.89], [2.68, 4.91, 21.95], [5.37, 7.29, 23.11], [-0.04, 7.33, 23.14], [8.09, 13.25, 3.02], [13.53, 13.26, 3.22], [10.74, 10.89, 4.15], [13.49, 16.88, 4.2], [10.76, 14.43, 5.49], [8.14, 8.4, 5.5], [8.1, 11.99, 6.67], [13.47, 11.99, 6.67], [13.51, 15.6, 7.75], [10.81, 9.62, 7.77], [8.09, 7.15, 9.0], [10.78, 13.15, 9.08], [8.12, 10.72, 10.31], [13.54, 10.75, 10.27], [10.79, 8.26, 11.24], [13.56, 14.3, 11.24], [10.8, 12.14, 12.99], [5.44, 12.26, 13.39], [9.46, 10.23, 14.16], [13.46, 14.45, 14.84], [10.89, 8.27, 14.83], [13.44, 10.84, 15.88], [7.98, 10.82, 16.03], [10.79, 13.2, 17.0], [8.06, 7.23, 17.07], [10.76, 9.67, 18.33], [13.4, 15.69, 18.37], [13.45, 12.07, 19.5], [8.08, 12.09, 19.54], [8.05, 8.48, 20.63], [10.76, 14.46, 20.64], [13.45, 16.97, 21.9], [10.76, 10.92, 21.94], [13.46, 13.31, 23.11], [8.04, 13.35, 23.13], [3.99, 5.64, 2.29], [1.37, 5.44, 2.3], [-1.4, 5.47, 2.36], [6.72, 5.47, 2.43], [4.02, 9.01, 3.6], [1.34, 3.0, 3.64], [4.01, 3.03, 3.7], [-1.32, 3.01, 3.73], [1.33, 6.63, 4.83], [-1.31, 6.6, 4.84], [4.04, 6.6, 4.87], [6.77, 6.6, 4.9], [4.02, 4.22, 5.98], [4.05, 10.21, 6.0], [1.36, 4.22, 5.98], [-1.32, 4.19, 6.0], [6.74, 7.76, 7.26], [1.37, 1.74, 7.26], [4.06, 7.77, 7.28], [1.38, 7.78, 7.29], [-1.35, 5.36, 8.43], [1.35, 5.37, 8.43], [6.73, 5.34, 8.51], [4.07, 5.34, 8.46], [6.73, 8.94, 9.58], [1.34, 2.95, 9.55], [4.11, 8.95, 9.65], [1.4, 8.99, 9.62], [1.44, 6.51, 10.88], [-1.47, 6.56, 10.88], [4.03, 6.37, 10.95], [-1.55, 4.24, 11.84], [1.47, 4.23, 11.97], [2.67, 9.97, 12.36], [4.0, 7.94, 12.95], [1.43, 7.96, 13.0], [7.06, 7.2, 12.4], [1.38, 2.09, 13.18], [4.18, 10.39, 14.11], [-0.97, 4.13, 14.18], [3.8, 4.3, 14.17], [1.4, 6.38, 15.16], [4.0, 6.62, 15.17], [6.81, 6.64, 15.16], [-1.29, 6.56, 15.37], [1.4, 3.02, 16.49], [4.02, 9.03, 16.51], [1.36, 9.02, 16.55], [6.69, 9.01, 16.52], [4.05, 5.43, 17.7], [6.7, 5.46, 17.69], [1.36, 5.44, 17.78], [-1.39, 5.45, 17.77], [1.34, 7.84, 18.85], [1.34, 1.84, 18.88], [4.01, 7.83, 18.85], [6.71, 7.85, 18.87], [-1.37, 4.29, 20.12], [4.01, 10.29, 20.12], [1.34, 4.28, 20.15], [4.03, 4.26, 20.17], [6.7, 6.69, 21.3], [4.03, 6.67, 21.3], [-1.35, 6.73, 21.34], [1.31, 6.7, 21.37], [-1.38, 3.1, 22.41], [4.04, 9.08, 22.42], [1.3, 3.09, 22.51], [4.04, 3.05, 22.51], [12.06, 11.66, 2.29], [9.45, 11.46, 2.31], [6.68, 11.49, 2.36], [14.8, 11.5, 2.42], [12.1, 15.04, 3.6], [9.42, 9.03, 3.65], [12.09, 9.05, 3.69], [6.76, 9.04, 3.74], [9.41, 12.64, 4.85], [6.77, 12.62, 4.85], [12.11, 12.63, 4.88], [14.84, 12.62, 4.9], [12.12, 10.24, 5.99], [12.13, 16.23, 6.02], [9.46, 10.23, 6.01], [6.76, 10.22, 6.01], [14.84, 13.77, 7.25], [9.46, 7.78, 7.26], [12.12, 13.8, 7.28], [9.44, 13.8, 7.29], [6.77, 11.35, 8.51], [9.44, 11.37, 8.47], [14.82, 11.36, 8.47], [12.17, 11.37, 8.51], [14.85, 14.97, 9.54], [9.46, 8.94, 9.56], [12.15, 15.01, 9.63], [9.37, 14.98, 9.61], [9.47, 12.56, 10.9], [6.63, 12.42, 11.04], [12.13, 12.48, 10.93], [14.94, 12.44, 10.96], [7.46, 9.58, 12.18], [9.84, 10.27, 11.91], [10.72, 16.02, 12.33], [12.12, 14.04, 12.97], [9.45, 14.03, 12.97], [14.84, 14.03, 13.06], [9.38, 8.05, 13.06], [12.24, 16.33, 14.16], [6.68, 10.37, 14.18], [11.84, 10.31, 14.15], [9.48, 12.4, 15.12], [12.08, 12.61, 15.17], [14.81, 12.64, 15.28], [6.77, 12.65, 15.32], [9.43, 9.06, 16.42], [12.09, 15.09, 16.54], [9.48, 15.07, 16.59], [14.78, 15.05, 16.62], [12.12, 11.44, 17.7], [14.78, 11.46, 17.69], [9.4, 11.46, 17.71], [6.7, 11.46, 17.76], [9.44, 13.84, 18.86], [9.41, 7.87, 18.86], [12.09, 13.84, 18.86], [14.79, 13.87, 18.89], [6.71, 10.3, 20.1], [12.08, 16.32, 20.14], [9.42, 10.29, 20.14], [12.09, 10.28, 20.14], [14.79, 12.7, 21.29], [12.12, 12.68, 21.31], [6.73, 12.74, 21.33], [9.39, 12.72, 21.36], [6.7, 9.12, 22.41], [12.13, 15.1, 22.43], [9.38, 9.11, 22.51], [12.12, 9.07, 22.51]]}, "run_times": ["search for forms and paths on the learned potential PET-MAD (251 atoms): 17,409 s on 16 vCPUs (Intel Xeon).", "r²SCAN relaxations of forms, paths and saddles in the DFT code, 28 runs (251 atoms): 193 to 1,974 s each on 16 vCPUs (AMD EPYC, Intel Xeon).", "search for forms and paths on the learned potential PET-MAD, 9 runs (95 to 251 atoms): 4 to 536 s each on 8 vCPUs (AMD EPYC, Intel Xeon).", "r²SCAN single point, with a search for lower electronic states, in the DFT code, 18 runs (251 to 252 atoms): 50 to 59 s each on one H200.", "PBEsol stresses of the perfect crystal, for its lattice, in the DFT code (3 atoms): 6 s on 16 vCPUs (AMD EPYC).", "PBEsol single point, with a search for lower electronic states, in the DFT code, 3 runs (251 atoms): 25 to 28 s each on one H200.", "RPBE stresses of the perfect crystal, for its lattice, in the DFT code (3 atoms): 6 s on 16 vCPUs (AMD EPYC).", "RPBE single point, with a search for lower electronic states, in the DFT code, 3 runs (251 atoms): 26 to 38 s each on one H200.", "PBEsol single point, with a search for lower electronic states, in the DFT code (252 atoms): 736 s on 16 vCPUs (AMD EPYC).", "RPBE single point, with a search for lower electronic states, in the DFT code (252 atoms): 974 s on 16 vCPUs (AMD EPYC).", "r²SCAN relaxations of forms, paths and saddles in the DFT code, 6 runs (95 atoms): 231 to 449 s each on 8 vCPUs (AMD EPYC, Intel Xeon).", "r²SCAN single point, with a search for lower electronic states, in the DFT code, 10 runs (95 to 96 atoms): 284 to 520 s each on 8 vCPUs (AMD EPYC, Intel Xeon).", "PBEsol single point, with a search for lower electronic states, in the DFT code, 3 runs (95 to 96 atoms): 158 to 212 s each on 8 vCPUs (AMD EPYC).", "RPBE single point, with a search for lower electronic states, in the DFT code, 3 runs (95 to 96 atoms): 197 to 266 s each on 8 vCPUs (AMD EPYC)."]}